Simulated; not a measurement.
{"formula": "Zr3Pd4P4", "space_group": "Pm", "property": "Bader charges", "method": {"name": "r²SCAN, with Bader's analysis of the density", "program": "our DFT code", "known_error": "In our tests on over 100 crystals, our DFT code's and VASP's mean charges of an element differed by 0.01 e in the median, and by about 0.3 e at most, in perchlorates, where our DFT code's match a calculation with all the electrons."}, "notes": ["Sites are numbered by element in the order of the structure's list, and are given only where an element's atoms differ by 0.05 e or more.", "A Bader charge is not an oxidation state: in a salt it's usually smaller, and in an alloy it also counts how the atoms share the space.", "Our own script averages the atoms' charges, and gives any maximum of the density on a bond between two like atoms of a non-metal or metalloid to those atoms.", "Electrons between the atoms, as in an electride, count as an atom's unless the density has a maximum there."], "structure": {"cell": {"a": 6.529, "b": 3.813, "c": 7.462, "beta": 90.28}, "sites": [["Zr", "1a", 0, 0, 0], ["Zr", "1a", 0.4964, 0, 0.1473], ["Zr", "1b", 0.5645, 0.5, 0.5168], ["Pd", "1a", 0.3859, 0, 0.7678], ["Pd", "1a", 0.887, 0, 0.3948], ["Pd", "1b", 0.1787, 0.5, 0.2771], ["Pd", "1b", 0.6758, 0.5, 0.8894], ["P", "1a", 0.284, 0, 0.4551], ["P", "1a", 0.7925, 0, 0.7044], ["P", "1b", 0.2788, 0.5, 0.9574], ["P", "1b", 0.7868, 0.5, 0.2045]], "relaxed_in": "r²SCAN", "starting_structure": "a guess, made by putting other elements into a known structure and scaling its cell"}, "values": {"mean_charges_e": {"Zr": 1.74, "Pd": -0.38, "P": -0.93}, "charges_of_unlike_sites_e": {"Zr1": 1.74, "Zr2": 1.69, "Zr3": 1.77, "Pd1": -0.34, "Pd2": -0.31, "Pd3": -0.4, "Pd4": -0.46, "P1": -0.85, "P2": -0.74, "P3": -1.0, "P4": -1.11}, "mean_basin_volumes_Å3": {"Zr": 13.3, "Pd": 17.5, "P": 19.0}}, "ground_state": {"method": "r²SCAN", "program": "our DFT code", "energy_above_hull_meV_per_atom": 12, "magnetic_order": "none"}, "run_times": {"this_property": ["Our DFT code, r²SCAN single point with Bader charges (11 atoms, 480 k-points): 22 s on 16 vCPUs (AMD EPYC)."]}}